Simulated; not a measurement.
{"series": "Ordered monolayers: R = 1H,1H,2H,2H-perfluorodecyl; bare TiC(100); 3.57 molecules per nm²", "what_changes": "the head", "about": "These values are gathered from the members' own records, and the series may have further members that aren't given here. A pair of members is compared in the methods that have both. The methods disagree on it if two put it in opposite orders, each by more than any stated margin, and it's otherwise too close to tell if one is within that margin. Signs are counted likewise. A percentage is null where the mean size is within the margin. Agreement between methods doesn't show that they're right.", "quantities": [{"quantity": "the energy of the equation, per molecule, in eV", "methods_and_checks": ["Plane-wave PAW DFT in VASP 6.6.1, at 0 K with no vibrations. rev-vdW-DF2 relaxed the structures, and r²SCAN+rVV10, optB88-vdW and BEEF-vdW are single points on those. This slab is thin: with four more planes, two layers' changes of work function moved by 0.10 and 0.06 eV (5 and 19%), and the energy moved by at most 0.05 eV (4%). These calculations missed our marks against measured monolayers, as their changes of work function are off by 69 to 87%, mostly too negative, and their energies are unchecked. A second, harder search of 55 random layers found a packing over 0.1 eV lower for 3 of them, by up to 0.3 eV (16%). It moved their changes of work function, which depend strongly on the packing, by about 0.14 eV (12%) on average, and by up to 1.6 eV."], "members": [{"member": "R–COOH → RCOO* + ½ H₂", "rev-vdW-DF2": -1.61, "r²SCAN+rVV10": -1.9, "optB88-vdW": -2.29, "BEEF-vdW": -1.63}, {"member": "R–NH₂ → RNH₂*", "rev-vdW-DF2": -1.57, "r²SCAN+rVV10": -1.81, "optB88-vdW": -2.09, "BEEF-vdW": -1.5}, {"member": "R–PO(OH)₂ → RPO₃H* + ½ H₂", "rev-vdW-DF2": -2.43, "r²SCAN+rVV10": -2.69, "optB88-vdW": -3.08, "BEEF-vdW": -2.26}, {"member": "R–SH → RS* + ½ H₂", "rev-vdW-DF2": -1.46, "r²SCAN+rVV10": -1.62, "optB88-vdW": -1.87, "BEEF-vdW": -1.34}], "agreement": {"margin": 0.1, "all methods": {"on_each_member's_sign": {"agree": 4, "disagree": 0}, "on_each_pair's_order": {"agree": 5, "disagree": 0, "too_close_to_tell": 1}}, "r²SCAN+rVV10 against rev-vdW-DF2": {"on_each_member's_sign": {"agree": 4, "disagree": 0}, "on_each_pair's_order": {"agree": 5, "disagree": 0, "too_close_to_tell": 1}, "mean_difference": -0.237, "mean_absolute_difference_as_percent_of_the_mean_size": 13.4, "mean_absolute_difference_in_changes_between_members_as_percent_of_their_mean_size": 13.9}, "optB88-vdW against rev-vdW-DF2": {"on_each_member's_sign": {"agree": 4, "disagree": 0}, "on_each_pair's_order": {"agree": 5, "disagree": 0, "too_close_to_tell": 1}, "mean_difference": -0.565, "mean_absolute_difference_as_percent_of_the_mean_size": 32.0, "mean_absolute_difference_in_changes_between_members_as_percent_of_their_mean_size": 31.9}, "BEEF-vdW against rev-vdW-DF2": {"on_each_member's_sign": {"agree": 4, "disagree": 0}, "on_each_pair's_order": {"agree": 5, "disagree": 0, "too_close_to_tell": 1}, "mean_difference": 0.085, "mean_absolute_difference_as_percent_of_the_mean_size": 5.4, "mean_absolute_difference_in_changes_between_members_as_percent_of_their_mean_size": 21.0}}}, {"quantity": "the change of work function, in eV", "methods_and_checks": ["Plane-wave PAW DFT in VASP 6.6.1, at 0 K with no vibrations. rev-vdW-DF2 relaxed the structures, and r²SCAN+rVV10, optB88-vdW and BEEF-vdW are single points on those. This slab is thin: with four more planes, two layers' changes of work function moved by 0.10 and 0.06 eV (5 and 19%), and the energy moved by at most 0.05 eV (4%). These calculations missed our marks against measured monolayers, as their changes of work function are off by 69 to 87%, mostly too negative, and their energies are unchecked. A second, harder search of 55 random layers found a packing over 0.1 eV lower for 3 of them, by up to 0.3 eV (16%). It moved their changes of work function, which depend strongly on the packing, by about 0.14 eV (12%) on average, and by up to 1.6 eV."], "members": [{"member": "R–COOH → RCOO* + ½ H₂", "rev-vdW-DF2": 1.61, "r²SCAN+rVV10": 1.65, "optB88-vdW": 1.65, "BEEF-vdW": 1.78}, {"member": "R–NH₂ → RNH₂*", "rev-vdW-DF2": -1.3, "r²SCAN+rVV10": -1.33, "optB88-vdW": -1.3, "BEEF-vdW": -1.23}, {"member": "R–PO(OH)₂ → RPO₃H* + ½ H₂", "rev-vdW-DF2": 1.5, "r²SCAN+rVV10": 1.57, "optB88-vdW": 1.54, "BEEF-vdW": 1.67}, {"member": "R–SH → RS* + ½ H₂", "rev-vdW-DF2": -0.13, "r²SCAN+rVV10": -0.2, "optB88-vdW": -0.1, "BEEF-vdW": 0.01}], "agreement": {"margin": 0.3, "all methods": {"on_each_member's_sign": {"agree": 3, "disagree": 0, "too_close_to_tell": 1}, "on_each_pair's_order": {"agree": 5, "disagree": 0, "too_close_to_tell": 1}}, "r²SCAN+rVV10 against rev-vdW-DF2": {"on_each_member's_sign": {"agree": 3, "disagree": 0, "too_close_to_tell": 1}, "on_each_pair's_order": {"agree": 5, "disagree": 0, "too_close_to_tell": 1}, "mean_difference": 0.0025, "mean_absolute_difference_as_percent_of_the_mean_size": 4.6, "mean_absolute_difference_in_changes_between_members_as_percent_of_their_mean_size": 4.7}, "optB88-vdW against rev-vdW-DF2": {"on_each_member's_sign": {"agree": 3, "disagree": 0, "too_close_to_tell": 1}, "on_each_pair's_order": {"agree": 5, "disagree": 0, "too_close_to_tell": 1}, "mean_difference": 0.0275, "mean_absolute_difference_as_percent_of_the_mean_size": 2.4, "mean_absolute_difference_in_changes_between_members_as_percent_of_their_mean_size": 1.3}, "BEEF-vdW against rev-vdW-DF2": {"on_each_member's_sign": {"agree": 3, "disagree": 0, "too_close_to_tell": 1}, "on_each_pair's_order": {"agree": 5, "disagree": 0, "too_close_to_tell": 1}, "mean_difference": 0.137, "mean_absolute_difference_as_percent_of_the_mean_size": 12.1, "mean_absolute_difference_in_changes_between_members_as_percent_of_their_mean_size": 3.2}}}]}